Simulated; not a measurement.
{"formula": "Ni13Ga5", "space_group": "C2/m", "property": "Bader charges", "method": {"name": "r²SCAN, with Bader's analysis of the density", "program": "our DFT code", "known_error": "In our tests on over 100 crystals, our DFT code's and VASP's mean charges of an element differed by 0.01 e in the median, and by about 0.3 e at most, in perchlorates, where our DFT code's match a calculation with all the electrons."}, "notes": ["Sites are numbered by element in the order of the structure's list, and are given only where an element's atoms differ by 0.05 e or more.", "A Bader charge is not an oxidation state: in a salt it's usually smaller, and in an alloy it also counts how the atoms share the space.", "Our own script averages the atoms' charges, and gives any maximum of the density on a bond between two like atoms of a non-metal or metalloid to those atoms.", "Electrons between the atoms, as in an electride, count as an atom's unless the density has a maximum there."], "caution": "The crystal's structure or ground state is in some doubt; see the notes after the results.", "structure": {"cell": {"a": 22.616, "b": 3.644, "c": 4.973, "beta": 100.92}, "sites": [["Ni", "2a", 0, 0, 0], ["Ni", "4i", 0.1127, 0, 0.5837], ["Ni", "4i", 0.2192, 0, 0.1079], ["Ni", "4i", 0.2244, 0, 0.6039], ["Ni", "4i", 0.3337, 0, 0.6719], ["Ni", "4i", 0.4418, 0, 0.1987], ["Ni", "4i", 0.4459, 0, 0.7012], ["Ga", "2c", 0, 0, 0.5], ["Ga", "4i", 0.1076, 0, 0.0921], ["Ga", "4i", 0.328, 0, 0.1814]], "relaxed_in": "r²SCAN", "starting_structure": "a guess, made by putting other elements into another crystal's structure, and relaxing or resizing it with learned potentials"}, "values": {"mean_charges_e": {"Ni": -0.16, "Ga": 0.4}, "charges_of_unlike_sites_e": {"Ni1": -0.18, "Ni2": -0.2, "Ni3": -0.17, "Ni4": -0.06, "Ni5": -0.17, "Ni6": -0.18, "Ni7": -0.14, "Ga1": 0.45, "Ga2": 0.4, "Ga3": 0.38}, "mean_basin_volumes_Å3": {"Ni": 11.2, "Ga": 11.2}}, "ground_state": {"method": "r²SCAN", "program": "our DFT code", "energy_above_hull_meV_per_atom": 29, "magnetic_order": "ferrimagnetic", "kind_of_order_is_decided_in_this_method": false}, "notes_on_the_results": {"notes": ["The remaining notes are on the crystal's structure and ground state.", "The magnetic order is undecided, since the lowest states are too close to rank with confidence. DFT often gives a metal weak moments that the real one lacks, so this one's may not be real."]}, "run_times": {"this_property": ["Our DFT code, r²SCAN single point with Bader charges (18 atoms, 512 k-points, spin-polarised): 7.4 min on 16 vCPUs (Intel Xeon)."]}}